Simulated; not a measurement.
{"formula": "Sn5Po6", "space_group": "C2/m", "property": "plasma frequency and Fermi velocity", "method": {"name": "r²SCAN+rVV10", "program": "The DFT code and BoltzTraP2 26.3.1", "known_error": "In our tests on 28 metals, its plasma frequencies missed the measured ones by 13% in the median and were mostly too high, most of all in the magnets Fe and FeSn, at 1.7 and 2.6 times the measured."}, "notes": ["BoltzTraP2 interpolated the bands from 11034 irreducible k-points. The sums over the Fermi surface are at 300 K, without spin–orbit coupling. The plasma frequency is Drude's, unscreened. All electrons are taken to have one mean free path λ, which isn't calculated. Correlations that make electrons heavier are left out.", "The remaining notes are on the crystal's structure and ground state.", "Nearly all the compounds of Po from which the hull is built are copies of like elements' compounds, so a missing competing phase is likelier than usual."], "caution": "The crystal's structure or ground state is in some doubt; see the notes after the results.", "values": {"plasma_frequency_eV": 3.28, "rms_fermi_velocity_1e5_m_per_s": 4.78, "resistivity_times_mean_free_path_1e-16_ohm_m2": 23.9, "lowest_plasma_frequency_eV": 3.11, "highest_plasma_frequency_eV": 3.48, "resistivity_times_mean_free_path_along_best_axis_1e-16_ohm_m2": 21.9, "resistivity_times_mean_free_path_along_worst_axis_1e-16_ohm_m2": 26.3}, "structure": {"cell": {"a": 7.64, "b": 13.566, "c": 7.775, "beta": 110.97}, "sites": [["Sn", "2a", 0, 0, 0], ["Sn", "4g", 0, 0.3125, 0], ["Sn", "4h", 0, 0.1557, 0.5], ["Po", "4i", 0.2638, 0, 0.7608], ["Po", "8j", 0.2325, 0.3403, 0.7343]], "relaxed_in": "r²SCAN+rVV10", "starting_structure": "a guess, made by putting other elements into another crystal's structure, with its cell estimated from like compounds, by learned potentials and a fit to DFT's volumes"}, "ground_state": {"method": "r²SCAN+rVV10", "program": "dft", "energy_above_hull_meV_per_atom": 23, "magnetic_order": "none"}, "notes_on_the_results": {"notes": ["The plasma frequency is 3.48 eV at 11° from [101], 3.24 along b and 3.11 at 10° from [10−1], with a root mean square of 3.28. On their own k-mesh, these sums have 0.62 states per eV and atom at the Fermi level.", "The resistivity times λ is 21.9 × 10⁻¹⁶ Ω m² at 12° from [101], 24.1 along b and 26.3 at 10° from [10−1], with a harmonic mean of 23.9.", "The remaining notes are on the crystal's structure and ground state.", "Spin–orbit coupling takes the ground state's density of states at the Fermi level from 0.60 to 0.43 per eV per atom. So large a change may come from a sharp peak, and is then unreliable."]}, "run_times": {"this_property": ["r²SCAN+rVV10 single point with band energies, 17 runs (11 atoms, 5×5×5 k-mesh): from 34 s (bands at 68 k-points) to 8.2 min (bands at 1,839 k-points) on 16 vCPUs, summing to 61 min.", "BoltzTraP2, band interpolation and Boltzmann transport, 4 runs (11 atoms, 5 bands): from 5 s (68 irreducible k-points) to 12 s (1,241 irreducible k-points) on 4 vCPUs (AMD EPYC), summing to 27 s.", "BoltzTraP2, band interpolation and Boltzmann transport, 2 runs (11 atoms, 5 bands): 26 s (3,420 irreducible k-points) and 5.9 min (11,034 irreducible k-points) on 32 vCPUs (AMD EPYC).", "Together these used 20 vCPU-hours."]}}